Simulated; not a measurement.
{"property": "local vibrational modes of a defect", "host": "wurtzite ZnO", "formula": "ZnO", "defect": "F on a site of O paired with a vacancy of O", "symbol": "F_O–v_O", "charge": "+1", "space_group_of_the_host": "P6_3mc", "series": ["Local modes of F on a site of O paired with another defect, in wurtzite ZnO", "Local modes of F_O–v_O in wurtzite ZnO, by charge", "Local modes of F_O–v_O(+1) across hosts"], "method": "Every value is calculated by DFT, and not measured, in the plane-wave PAW program VASP 6.6.1, and is in the meta-GGA r²SCAN unless it's under another method's name. The cell has 72 sites, on the lattice of r²SCAN in our DFT code, with one mean-value k-point, a cutoff of 500 eV and the PAW files F_GW_new, O_GW_new and Zn_GW. Its charge has a uniform background, and its forces no correction for that. Each run began with a rough one in PBEsol, from neutral atoms, whose mismatch in charge can set off a BRMIX warning there. The form and spin that it starts from were the lowest at this charge in HSE06, in a search of many sites, shapes and spins in our DFT code, on an earlier build, in which this charge is stable for some Fermi levels. That leaves out states whose carrier spreads into the host's bands. Such a search misses a lower form in about 4% of cases. r²SCAN relaxed that start, and moved the light atom (F#1) by ±0.02 Å along three axes. The other force constants began as the perfect supercell's in r²SCAN, with guessed springs for new bonds. Those that a local mode needs were then calculated, by further moves along it, until at least 95% of it lay along calculated moves. That analysis is by our own code. To compare methods, the screened hybrid HSE06 and the GGAs PBEsol and RPBE were each set to relax the defect in that cell, and to move one light atom there along its stiffest axis. All keep that one lattice. Each method's own would change its values. There is no dispersion term, spin–orbit coupling, temperature or zero-point expansion of the lattice.", "lab_check": "For modes of heavier atoms, r²SCAN passed a check against 45 measured lines in semiconductors, with none in an oxide. It found no mode for one. Its harmonic values of the rest were 2.0% off on average and 9% at worst, and its changes between defects in one host were 8% off, with the right sign in 269 of the 270 that were over 3%. HSE06 was about 2% off, and PBEsol and RPBE 3 to 4% too low. Over both H and heavier atoms, 45 isotope shifts were 4.6% off. Most of the measured lines were read in abstracts, reviews and tables, and no mode in a gap of the host's bands was among them.", "known_error": "In 95 defects in oxides, nitrides and other crystals with wide gaps, a cell of about twice this size changed local modes by 0.5% on average and 2.6% at most, but for one that relaxed otherwise. A 2×2×2 k-mesh changed those of about 120 defects by 0.2% on average and 3% at most. Harder PAW files at 950 eV changed 115 defects' modes by 0.5% on average and 7% at most. Moving every atom changed three defects' by at most 0.2%. A mode near a band's edge can count as local in one cell and not in another, and one can be missed if it's weakly localised, above all in a gap, or if it lies mostly on a displaced neighbour. Under 1,000 cm⁻¹ HSE06's values, which come from its forces, are now and then rough. ", "definitions": "A local mode here lies outside the perfect crystal's phonon bands (over 1% above their top, or in a gap and 2.5% clear of them), and has at least 30% of its kinetic energy on the light atoms and their neighbours. The defect's other atoms may have modes of their own, which are given apart, and only where they were calculated and lie over 2% above the bands. The point group is that of the atoms within about 3 Å of the defect, to 0.05 Å. Modes that it makes degenerate are given as one, at their mean, since the cell's shape and its k-points can split them, and can lower the point group too. Wavenumbers are harmonic unless they're called anharmonic, and are for each element's commonest isotope. Whether a mode shows in infrared absorption or Raman scattering isn't calculated. A light atom's force constants and own wavenumbers are with every other atom held, along its three principal axes, and aren't lines of a spectrum. Its quartiles are those of the wavenumbers among which its kinetic energy along that axis is shared once all atoms move. Inside the host's bands these are rough, since they rest mostly on the perfect crystal's force constants, and are no sharp lines. A small v is a vacancy.", "structure_in_r²SCAN": {"shape": "One F lies on a 4-fold site of O, with 4 Zn at 2.14 to 2.31 Å. A 4-fold site of O is empty, 3.21 Å from the F. Of the host's other atoms, these have drawn together: Zn–Zn from 3.21 to 2.69 Å.", "point_group": "Cs", "atoms_Å": {"F#1": "0.000 0.000 0.000", "Zn#2": "1.752 1.008 0.696", "Zn#3": "-0.006 -2.033 0.678", "Zn#4": "-1.769 1.005 0.677", "Zn#5": "0.262 0.160 -2.290"}, "largest_force_left_eV/Å": 0.005}, "electrons_in_r²SCAN": {"net_spin_μB": 0, "least_gap_within_one_spin_at_the_k_point_eV": 2.34, "energies_of_other_net_spins_above_it_unrelaxed_eV": {"2 μB": 2.33}}, "top_of_the_host's_phonon_bands_in_r²SCAN": "584 cm⁻¹, from the force constants of a perfect cell of 140 sites. Those lack the long-range field of the longest longitudinal optical waves, which may lie higher, or in a gap. Without that field a gap among the optical bands can also close, and a mode in it then isn't listed.", "local_modes": "In r²SCAN none was found about F#1, whose motion is shared among the host's own modes, or only weakly localised.", "light_atoms_in_r²SCAN": [{"atom": "F#1", "neighbours_Å": {"Zn#2": 2.138, "Zn#3": 2.143, "Zn#4": 2.144, "Zn#5": 2.311}, "principal_axes": [{"axis": "0.76 0.65 0.07", "force_constant_eV/Å²": 4.95, "own_wavenumber_cm⁻¹": 266, "quartiles_cm⁻¹": [260, 270, 270]}, {"axis": "0.65 -0.76 0.03", "force_constant_eV/Å²": 4.75, "own_wavenumber_cm⁻¹": 261, "quartiles_cm⁻¹": [260, 260, 260]}, {"axis": "0.07 0.03 -1.00", "force_constant_eV/Å²": 2.79, "own_wavenumber_cm⁻¹": 200, "quartiles_cm⁻¹": [170, 200, 210]}]}], "own_wavenumber_of_F#1_along_its_stiffest_axis": {"by_method_cm⁻¹": {"r²SCAN": 266, "HSE06": 265, "PBEsol": 252, "RPBE": 268}, "methods'_range_as_%_of_their_mean": 6.0}, "bonds_by_method_Å": {"mean from F#1 to Zn#2, Zn#3 and Zn#4": {"r²SCAN": 2.142, "HSE06": 2.141, "PBEsol": 2.15, "RPBE": 2.15}}, "host_crystal": {"primitive_cell_Å": ["3.2354 0.0000 0.0000", "-1.6177 2.8020 0.0000", "0.0000 0.0000 5.2115"], "supercell_matrices": {"72 sites": [[-1, -3, -1], [1, 3, -1], [3, 0, -1]]}}, "run_times": ["r²SCAN relaxation, force constants and local modes, in VASP, in the small cell (71 atoms): 4,738 s on 16 vCPUs (AMD EPYC).", "HSE06 relaxation and displacements, in VASP, in the small cell (71 atoms): 2,175 s on 32 vCPUs (AMD EPYC).", "PBEsol relaxation and displacements, in VASP, in the small cell (71 atoms): 332 s on 16 vCPUs (AMD EPYC).", "RPBE relaxation and displacements, in VASP, in the small cell (71 atoms): 486 s on 16 vCPUs (AMD EPYC).", "r²SCAN single point at another spin, in VASP, in the small cell (71 atoms): 235 s on 16 vCPUs (Intel Xeon)."]}